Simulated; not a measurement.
{"formula": "Ca4P6N12S", "space_group": "I-43m", "property": "elastic stiffness", "method": {"name": "r²SCAN, from the stresses under strains of about 1% with the atoms relaxed, at 0 K", "program": "dft", "known_error": "In our tests of r²SCAN on semiconductors and insulators without moments, the bulk modulus was typically 6% from the measured one (167 crystals), and the shear modulus 4%, mostly too high (57)."}, "notes": ["The constants are the independent ones, in Voigt's notation.", "The first three moduli are a polycrystal's, as Hill's means of Reuss's and Voigt's bounds, and they give the sound speeds and the Debye temperature. The hydrostatic bulk modulus is a single crystal's, in the limit of zero pressure. The minimum conductivity is Cahill's estimate of what vibrations alone would carry in the same solid fully disordered, at high temperature, and isn't the crystal's.", "An elastically stable crystal can still have unstable vibrations.", "The remaining notes are on the crystal's structure and ground state.", "The gap in r²SCAN is typically 20 to 30% too narrow, by our tests."], "values": {"bulk_modulus_GPa": 148, "shear_modulus_GPa": 59.0, "young_modulus_GPa": 156, "poisson_ratio": 0.32, "elastically_stable": true, "elastic_constants_GPa": {"C11": 214, "C12": 114, "C44": 66.0}, "density_g_per_cm3": 2.79, "hydrostatic_bulk_modulus_GPa": 148, "bulk_modulus_bounds_GPa": [148, 148], "shear_modulus_bounds_GPa": [58.4, 59.5], "universal_anisotropy_index": 0.09, "bulk_over_shear_modulus": 2.5, "young_moduli_along_x_y_z_GPa": [134, 134, 134], "linear_compressibilities_along_x_y_z_per_TPa": [2.26, 2.26, 2.26], "longitudinal_sound_speed_km_per_s": 9.0, "transverse_sound_speed_km_per_s": 4.6, "mean_sound_speed_km_per_s": 5.15, "debye_temperature_K": 634, "minimum_lattice_thermal_conductivity_W_per_m_K": 1.7}, "structure": {"cell": {"a": 8.662}, "sites": [["Ca", "8c", 0.1802, 0.1802, 0.1802], ["P", "12d", 0.25, 0.5, 0], ["N", "24g", 0.1503, 0.1503, 0.4497], ["S", "2a", 0, 0, 0]], "relaxed_in": "r²SCAN", "starting_structure": "a guess, made by putting other elements into another crystal's structure, and relaxing or resizing it with learned potentials"}, "ground_state": {"method": "r²SCAN", "program": "dft", "energy_above_hull_meV_per_atom": 1, "magnetic_order": "none"}, "run_times": {"this_property": ["r²SCAN relaxation in a fixed cell for the elastic constants, 3 runs (23 atoms, 4×4×4 k-mesh): from 7 s (1 step) to 26 s (6 steps) on 16 vCPUs (AMD EPYC), summing to 55 s."]}}